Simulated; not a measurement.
{"series": "Adsorption of oxidants on 4H-SiC(000-1), with one H on each top C atom", "what_changes": "the oxidant", "about": "These values are gathered from the members' own records, and the series may have further members that aren't given here. A pair of members is compared in the methods that have both. The methods disagree on it if two put it in opposite orders, each by more than any stated margin, and it's otherwise too close to tell if one is within that margin. Signs are counted likewise. A percentage is null where the mean size is within the margin. Agreement between methods doesn't show that they're right.", "quantities": [{"quantity": "adsorption energy, in eV", "methods_and_checks": ["Plane-wave PAW DFT, with one adsorbate in a periodic slab's cell. A learned potential proposed the poses, r²SCAN+rVV10 relaxed the best, and the other functionals took its lowest structure, which they relaxed again on metals and left as it was elsewhere, so another form may be lower in them. Each value is for the lowest structure found in which the adsorbate stays whole, counted from the clean slab and the free adsorbate, and is negative for binding. A member that reacted in every start, or in effect in its lowest structure, is missing. Reactions weren't searched for and no barrier was calculated, so a member with no remark on a lower product may be only metastable too. Members can also differ in their cell, as each one's coverage shows, and unlike surfaces in their slab's thickness and in how fully they're ended."], "members": [{"member": "H2O", "note": "1.0 per nm²; no bond to the surface; its class is unchecked against measurements", "r²SCAN+rVV10": -0.16, "rev-vdW-DF2": -0.13, "RPBE-D3": -0.17, "HSE06-D3": -0.16, "ωB97M-V": -0.15}, {"member": "O2", "note": "1.0 per nm²; no bond to the surface; the search also met a lower product of a reaction, at -0.27 eV in r²SCAN+rVV10; its class is unchecked against measurements; its own record has a doubt", "r²SCAN+rVV10": -0.1, "rev-vdW-DF2": -0.1, "RPBE-D3": -0.12, "HSE06-D3": -0.09}, {"member": "O3", "note": "1.0 per nm²; no bond to the surface; its class is unchecked against measurements; its own record has a doubt", "r²SCAN+rVV10": -0.56, "rev-vdW-DF2": -0.58, "RPBE-D3": -0.57, "HSE06-D3": -0.22}], "agreement": {"margin": 0.05, "all methods": {"on_each_member's_sign": {"agree": 3, "disagree": 0}, "on_each_pair's_order": {"agree": 2, "disagree": 0, "too_close_to_tell": 1}}, "rev-vdW-DF2 against r²SCAN+rVV10": {"on_each_member's_sign": {"agree": 3, "disagree": 0}, "on_each_pair's_order": {"agree": 2, "disagree": 0, "too_close_to_tell": 1}, "mean_difference": 0.00333, "mean_absolute_difference_as_percent_of_the_mean_size": 6.1, "mean_absolute_difference_in_changes_between_members_as_percent_of_their_mean_size": 10.9}, "RPBE-D3 against r²SCAN+rVV10": {"on_each_member's_sign": {"agree": 3, "disagree": 0}, "on_each_pair's_order": {"agree": 2, "disagree": 0, "too_close_to_tell": 1}, "mean_difference": -0.0133, "mean_absolute_difference_as_percent_of_the_mean_size": 4.9, "mean_absolute_difference_in_changes_between_members_as_percent_of_their_mean_size": 2.2}, "HSE06-D3 against r²SCAN+rVV10": {"on_each_member's_sign": {"agree": 3, "disagree": 0}, "on_each_pair's_order": {"agree": 3, "disagree": 0}, "mean_difference": 0.117, "mean_absolute_difference_as_percent_of_the_mean_size": 42.7, "mean_absolute_difference_in_changes_between_members_as_percent_of_their_mean_size": 73.9}}}]}